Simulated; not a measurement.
{"material": "Pnma SrZrO₃(010) on Fd-3m MgRh₂O₄(100)", "family": "junctions of semiconductors and insulators", "design": {"substrate": "MgRh2O4", "film": "SrZrO3", "fit": 1}, "method": "One abrupt interface between two stoichiometric slabs in vacuum, at 0 K, with the film strained to the substrate. Indices are on the axes of each space group's standard setting. Each crystal was relaxed beforehand in r²SCAN+rVV10 in VASP. The learned potential PET-MAD ranked its faces and endings, and with D3 chose the arrangement, and but for magnetic metals and some other magnets set the film's thinning and inner displacements and each slab's far face, which DFT holds as they are. r²SCAN+rVV10 in our DFT code (PAW, 480 eV, dipole correction) relaxed up to 6 Å on each side of the interface, and the same atoms of each slab alone, for up to three pairs of endings. The values are those of the pair with the highest work of separation less the cost of its two cuts, which is the potential's less what the bare slabs gain in DFT. Band edges are those of the unstrained bulk crystals in HSE06, plus any spin–orbit shift from r²SCAN in VASP, lined up by the atoms' potentials in each slab's middle, and followed to the interface along any field there.", "check_against_measurements": {"summary": "The valence offsets were compared with published measurements on 103 pairs, whatever face was measured, and the conduction offsets on 40, many of them derived from measured gaps. They were 0.91 and 0.93 eV off (root mean square). Half of the valence offsets were within 0.38 eV, but 19 missed by over 1 eV, and the worst by 3.9 eV. Sorted afterwards, those with a face that is said to be made neutral by a partly filled plane, or with a warning of a field, did no better than predicting no change, and those with a gap of over 6 eV were about 1.2 eV off. The work and the dipole are unchecked. About a fifth of the library was added after this comparison: most of its magnets, ordered alloys and semimetals, every crystal of over 24 atoms, and those with Pr, Nd or a noble gas.", "properties": {"valence offset": {"bar": "missed, with a mean error in a change of 0.92 eV, against a bar of 0.35 and 1.76 for predicting no change", "least_change_taken_as_resolved": "0.95 eV"}, "conduction offset": {"bar": "missed, with a mean error in a change of 0.70 eV, against a bar of 0.35 and 1.42 for predicting no change", "least_change_taken_as_resolved": "0.95 eV"}}}, "known_limit": "Our DFT code often warns that a k-mesh, which is shifted off Γ, lacks the crystal's symmetry. For 107 bulk crystals with that warning, the HSE06 gaps were within 0.1 eV of VASP's. Its effect on the slabs is untested.", "warnings": ["Nothing tests how far the two crystals would react in time, or whether this interface could be grown. Other faces, endings or oxygen contents can give very different values."], "caution": "Some of these results are doubtful; see the notes after them.", "substrate": {"formula": "MgRh2O4", "space_group": "Fd-3m", "lattice_lengths_A": [8.526, 8.526, 8.526], "face": "(100)", "cells_in_the_ending": 1, "outer_planes_before_relaxing": "RhO₂, Mg at 1.1 Å, Rh₂O₄ at 2.2 Å (the cut goes through a plane of Rh₂O₄, and leaves it partly filled, with RhO₂)", "on_the_relaxed_bare_face": "each element's outermost atom lies at a depth of 0.0 Å for O, 0.3 Å for Rh and 1.4 Å for Mg", "hse06_gap_eV": 3.12, "r2scan_rvv10_gap_without_spin_orbit_coupling_eV": 1.57, "spin_orbit_coupling_included": true, "bare_ionisation_energy_eV": 6.63, "bare_electron_affinity_eV": 3.51}, "film": {"formula": "SrZrO3", "space_group": "Pnma", "lattice_lengths_A": [5.826, 8.203, 5.782], "face": "(010)", "cells_in_the_ending": 1, "outer_planes_before_relaxing": "O₂, Zr₂ at 0.3 Å, O₂ at 0.6 Å, Sr₂O₂ at 2.4 Å", "on_the_relaxed_bare_face": "each element's outermost atom lies at a depth of 0.0 Å for O, 0.2 Å for Zr and 2.0 Å for Sr", "note": "The lattice lengths are the unstrained crystal's, and the bare levels the strained film's.", "hse06_gap_eV": 5.3, "r2scan_rvv10_gap_without_spin_orbit_coupling_eV": 4.28, "spin_orbit_coupling_included": true, "bare_ionisation_energy_eV": 6.76, "bare_electron_affinity_eV": 1.45}, "fit": "1 cell of SrZrO₃(010) on 1 of MgRh₂O₄(100), with [001] along [011], in 36.3 Å² and 127 atoms; the film is strained by +4.3% and +3.5% in the plane and −2.0% along its normal", "values": {"valence_offset_eV": -1.07, "conduction_offset_eV": 1.12, "work_of_separation_J_per_m2": 2.24, "shortest_distance_across_A": 2.01, "interface_dipole_eV": -0.94, "alignment": "straddling (type I), with the lower conduction edge in MgRh₂O₄ and the higher valence edge in MgRh₂O₄"}, "standard_errors": {}, "definitions": {"valence_offset_eV": "The film's valence edge less the substrate's.", "conduction_offset_eV": "The film's conduction edge less the substrate's.", "work_of_separation_J_per_m2": "The energy to part the interface into two relaxed slabs, with the film still strained.", "shortest_distance_across_A": "The shortest distance between an atom of the substrate and one of the film.", "interface_dipole_eV": "How far joining raises the film's levels against the substrate's, from where a common vacuum level puts them."}, "search": ["the learned potential PET-MAD, with D3's dispersion, relaxed 120 placings of 4 pairs of endings, and has a work of separation of 2.40 J/m² for this one", "MgRh₂O₄ ends, before relaxing and in one cell of its face, in RhO₂, Mg at 1.1 Å, Rh₂O₄ at 2.2 Å (the cut goes through a plane of Rh₂O₄, and leaves it partly filled, with RhO₂)", "SrZrO₃ ends, before relaxing and in one cell of its face, in O₂, Zr₂ at 0.3 Å, O₂ at 0.6 Å, Sr₂O₂ at 2.4 Å"], "other_endings": ["in the same DFT with SrZrO₃ ending in Sr₂O₂, O₂ at 1.7 Å, Zr₂ at 2.1 Å, O₂ at 2.4 Å, which ranks 0.15 J/m² behind: valence offset −1.60 eV, conduction offset +0.59 eV, dipole −2.56 eV and work of separation 2.08 J/m², with a bare ionisation energy of 5.67 eV for SrZrO₃ and O–Rh nearest across (its joined cell's furthest atom, of O, moved 0.98 Å; less sure, for states deep in a bare slab's gap)", "in the same DFT with MgRh₂O₄ ending in another arrangement of the same planes, which ranks 0.29 J/m² behind: valence offset −0.36 eV, conduction offset +1.82 eV, dipole −0.24 eV and work of separation 2.02 J/m², with a bare ionisation energy of 6.63 eV for MgRh₂O₄ and O–Rh nearest across (its joined cell's furthest atom, of O, moved 2.75 Å; less sure, for a field in a slab, next to no gap in the joined cell, states deep in a bare slab's gap, a rearranged joined cell and a rearranged bare slab)"], "bonding": "shortest distance across 2.01 Å (O–Rh, the film's atom first); contacts within 1.17 times their covalent radii and 0.7 Å of both atoms' shortest: O–Rh 2.8 per nm² at 2.01 Å, O–Mg 2.8 per nm² at 2.05 Å, Zr–O 5.5 per nm² at 2.11–2.15 Å", "structure": {"cell_A": [[6.029, 0.0, 0.0], [0.0, 6.029, 0.0], [0.0, 0.0, 57.6]], "symbols": "O Rh O Mg O O Rh Rh O O Mg O O Rh Rh O O Mg O O Rh Rh O O Mg O O Rh Rh O O Mg O O Rh Rh O O Mg O O Rh Rh O O Mg O O Rh Rh O O Mg O O Rh Rh O O Mg O O Rh Rh O O Mg O O Rh Rh O O Mg O Rh O Sr Sr O O O O Zr Zr O O Sr Sr O O O O Zr Zr O O Sr Sr O O O O Zr Zr O O Sr Sr O O O O Zr Zr O O Sr Sr O O O O Zr Zr O O", "substrate_atoms": 77, "positions_from_the_learned_potential_A": [[4.65, 0.4, 7.16], [3.31, 1.57, 7.57], [1.82, 2.65, 7.67], [5.86, 5.99, 8.55], [3.0, 4.28, 9.64], [3.01, 1.57, 9.57], [1.51, 2.96, 9.54], [4.46, 2.94, 9.58], [6.01, 1.56, 9.66], [6.0, 4.33, 9.59], [3.0, 5.91, 10.66], [4.67, 3.01, 11.63], [1.37, 3.01, 11.64], [6.02, 4.51, 11.68], [6.03, 1.5, 11.69], [1.37, 6.03, 11.78], [4.63, 6.02, 11.77], [3.01, 3.02, 12.74], [0.0, 1.39, 13.74], [0.0, 4.64, 13.74], [4.52, -0.0, 13.82], [1.51, -0.0, 13.82], [3.01, 4.64, 13.9], [3.01, 1.39, 13.9], [-0.0, 3.01, 14.88], [1.62, -0.0, 15.87], [4.41, -0.0, 15.87], [3.01, 1.51, 15.95], [3.01, 4.52, 15.95], [4.41, 3.01, 16.03], [1.62, 3.01, 16.03], [0.0, 0.0, 17.02], [3.01, 4.41, 18.0], [3.01, 1.62, 18.0], [1.51, 3.01, 18.08], [4.52, 3.01, 18.08], [6.03, 1.62, 18.16], [6.03, 4.41, 18.16], [3.01, 6.03, 19.15], [4.64, 3.01, 20.13], [1.39, 3.01, 20.13], [-0.0, 4.52, 20.21], [-0.0, 1.51, 20.21], [1.39, 6.03, 20.3], [4.64, -0.0, 20.3], [3.01, 3.01, 21.28], [0.0, 1.39, 22.26], [0.0, 4.64, 22.26], [4.52, -0.0, 22.35], [1.51, 6.03, 22.35], [3.01, 4.64, 22.43], [3.01, 1.39, 22.43], [-0.0, 3.01, 23.41], [1.62, 6.03, 24.4], [4.41, 6.03, 24.4], [3.01, 1.51, 24.48], [3.01, 4.52, 24.48], [4.41, 3.01, 24.56], [1.62, 3.01, 24.56], [6.02, 6.02, 25.58], [3.02, 4.39, 26.52], [3.02, 1.62, 26.51], [1.52, 3.0, 26.61], [4.52, 3.0, 26.62], [0.01, 1.66, 26.68], [0.01, 4.34, 26.58], [3.1, 0.02, 27.66], [4.65, 2.97, 28.69], [1.42, 2.96, 28.67], [0.01, 4.48, 28.62], [0.05, 1.42, 28.68], [1.37, 5.98, 28.53], [4.82, 5.97, 28.44], [2.92, 2.93, 30.02], [0.11, 4.73, 30.53], [1.61, 0.03, 30.53], [3.3, 1.08, 30.46], [0.72, 0.9, 50.23], [3.38, 3.92, 50.23], [1.02, 4.46, 50.44], [3.09, 1.44, 50.44], [4.84, 5.49, 48.8], [5.3, 2.48, 48.8], [3.58, 1.14, 48.52], [0.52, 4.15, 48.52], [2.25, 2.95, 48.17], [1.86, 5.96, 48.17], [0.57, 1.38, 46.42], [3.54, 4.4, 46.42], [0.07, 4.09, 46.45], [4.04, 1.09, 46.45], [1.88, 5.9, 44.78], [2.23, 2.89, 44.76], [0.55, 4.22, 44.46], [3.56, 1.21, 44.46], [5.24, 2.54, 44.14], [4.89, 5.55, 44.15], [0.53, 1.03, 42.45], [3.59, 4.04, 42.45], [1.01, 4.36, 42.45], [3.09, 1.32, 42.45], [4.89, 5.55, 40.74], [5.24, 2.54, 40.75], [3.56, 1.21, 40.44], [0.55, 4.22, 40.44], [2.23, 2.89, 40.13], [1.88, 5.9, 40.12], [0.57, 1.38, 38.42], [3.54, 4.4, 38.43], [0.08, 4.08, 38.43], [4.04, 1.09, 38.43], [1.9, 5.88, 36.7], [2.2, 2.85, 36.82], [0.54, 4.22, 36.41], [3.57, 1.24, 36.4], [5.24, 2.54, 36.16], [4.92, 5.56, 36.12], [0.58, 1.07, 34.4], [3.6, 4.06, 34.29], [1.04, 4.15, 34.44], [3.11, 1.5, 34.41], [4.99, 5.68, 32.95], [5.23, 2.61, 32.74], [3.75, 1.14, 32.46], [0.6, 4.13, 32.43], [2.31, 3.11, 31.98], [1.9, 5.96, 32.51]], "relaxed_positions_A": [[4.65, 0.4, 7.16], [3.31, 1.57, 7.57], [1.82, 2.65, 7.67], [5.86, 5.99, 8.55], [3.0, 4.28, 9.64], [3.01, 1.57, 9.57], [1.51, 2.96, 9.54], [4.46, 2.94, 9.58], [6.01, 1.56, 9.66], [6.0, 4.33, 9.59], [3.0, 5.91, 10.66], [4.67, 3.01, 11.63], [1.37, 3.01, 11.64], [6.02, 4.51, 11.68], [6.03, 1.5, 11.69], [1.37, 6.03, 11.78], [4.63, 6.02, 11.77], [3.01, 3.02, 12.74], [0.0, 1.39, 13.74], [0.0, 4.64, 13.74], [4.52, 0.0, 13.82], [1.51, 0.0, 13.82], [3.01, 4.64, 13.9], [3.01, 1.39, 13.9], [0.0, 3.01, 14.88], [1.62, 0.0, 15.87], [4.41, 0.0, 15.87], [3.01, 1.51, 15.95], [3.01, 4.52, 15.95], [4.41, 3.01, 16.03], [1.62, 3.01, 16.03], [0.0, 0.0, 17.02], [3.01, 4.41, 18.0], [3.01, 1.62, 18.0], [1.51, 3.01, 18.08], [4.52, 3.01, 18.08], [6.03, 1.62, 18.16], [6.03, 4.41, 18.16], [3.01, 6.03, 19.15], [4.64, 3.01, 20.13], [1.39, 3.01, 20.13], [0.0, 4.52, 20.21], [0.0, 1.51, 20.21], [1.39, 6.03, 20.3], [4.64, 0.0, 20.3], [3.01, 3.01, 21.28], [0.0, 1.39, 22.26], [0.0, 4.64, 22.26], [4.52, 0.0, 22.35], [1.51, 6.03, 22.35], [3.01, 4.64, 22.43], [3.01, 1.39, 22.43], [0.0, 3.01, 23.41], [1.62, 6.03, 24.4], [4.41, 6.03, 24.4], [3.01, 1.51, 24.48], [3.01, 4.52, 24.48], [4.41, 3.01, 24.56], [1.62, 3.01, 24.56], [6.03, 6.03, 25.56], [3.01, 4.38, 26.51], [3.01, 1.63, 26.51], [1.51, 3.01, 26.61], [4.51, 3.01, 26.62], [-0.01, 1.66, 26.69], [-0.01, 4.36, 26.63], [3.1, 0.01, 27.62], [4.65, 3.02, 28.7], [1.42, 3.0, 28.67], [0.02, 4.52, 28.66], [0.06, 1.44, 28.69], [1.4, 6.02, 28.58], [4.82, 5.98, 28.46], [2.95, 2.93, 30.0], [0.28, 4.73, 30.52], [1.71, -0.0, 30.59], [3.32, 1.06, 30.49], [0.81, 0.87, 50.28], [3.47, 3.88, 50.28], [1.11, 4.42, 50.49], [3.18, 1.41, 50.49], [4.93, 5.46, 48.84], [5.39, 2.44, 48.84], [3.67, 1.1, 48.56], [0.61, 4.11, 48.56], [2.34, 2.91, 48.22], [1.95, 5.92, 48.22], [0.66, 1.35, 46.47], [3.63, 4.36, 46.47], [0.16, 4.05, 46.5], [4.13, 1.06, 46.5], [1.97, 5.87, 44.82], [2.32, 2.85, 44.8], [0.64, 4.18, 44.5], [3.65, 1.17, 44.5], [5.33, 2.5, 44.19], [4.98, 5.51, 44.2], [0.62, 0.99, 42.49], [3.68, 4.0, 42.49], [1.1, 4.32, 42.49], [3.18, 1.28, 42.49], [4.98, 5.51, 40.78], [5.33, 2.5, 40.8], [3.65, 1.17, 40.48], [0.64, 4.18, 40.48], [2.32, 2.86, 40.18], [1.97, 5.87, 40.16], [0.66, 1.35, 38.47], [3.63, 4.37, 38.47], [0.17, 4.04, 38.47], [4.13, 1.06, 38.47], [2.01, 5.83, 36.7], [2.28, 2.8, 36.86], [0.63, 4.2, 36.48], [3.67, 1.22, 36.47], [5.3, 2.54, 36.2], [5.05, 5.56, 36.15], [0.68, 1.09, 34.49], [3.69, 4.04, 34.4], [1.13, 4.01, 34.48], [3.22, 1.47, 34.45], [5.1, 5.64, 32.96], [5.31, 2.58, 32.77], [3.83, 1.1, 32.54], [0.69, 4.09, 32.53], [2.37, 3.09, 31.96], [2.0, 5.93, 32.58]], "largest_force_eV_per_A": 0.072}, "notes_on_the_results": {"warnings": ["The slab of MgRh₂O₄ carries a field, by which its levels are put 0.14 eV higher at the interface than in its middle. The values are less sure for that.", "Alone, the slab of MgRh₂O₄ has states deep in its gap, as a face that isn't fully reconstructed does. Its bare levels, the dipole and the work may therefore be far from a real surface's, and so may the line-up where the crystals hardly bond.", "In the slab of SrZrO₃, the elements' potentials have shifted from the bulk's by amounts that differ by 0.33 eV, and their mean places its edges."]}, "run_times": ["structure search with the learned potential PET-MAD and D3 (127 atoms): 658 s on 16 vCPUs (AMD EPYC).", "r²SCAN+rVV10 potentials and edges of a bulk crystal in our DFT code, 2 runs (14 to 20 atoms): 6 to 7 s each on 16 vCPUs (AMD EPYC).", "HSE06 band edges of a bulk crystal in our DFT code (14 atoms): 12 s on 16 vCPUs (AMD EPYC).", "HSE06 band edges of a bulk crystal in our DFT code (20 atoms): 8 s on 60 vCPUs (AMD EPYC).", "r²SCAN+rVV10 relaxation of a slab in our DFT code, 7 runs (50 to 127 atoms): 51 to 1,228 s each on 16 vCPUs (AMD EPYC, Intel Xeon).", "r²SCAN+rVV10 single point of a slab in our DFT code, 7 runs (50 to 127 atoms): 27 to 295 s each on 16 vCPUs (AMD EPYC, Intel Xeon)."]}